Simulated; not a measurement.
{"material": "P3₁21 BiPO₄(10-10) on P2/c MgWO₄(11-1)", "family": "junctions of semiconductors and insulators", "design": {"substrate": "MgWO4", "film": "BiPO4", "fit": 1}, "method": "One abrupt interface between two stoichiometric slabs in vacuum, at 0 K, with the film strained to the substrate. Indices are on the axes of each space group's standard setting. Each crystal was relaxed beforehand in r²SCAN+rVV10 in VASP. The learned potential PET-MAD ranked its faces and endings, and with D3 chose the arrangement, and but for magnetic metals and some other magnets set the film's thinning and inner displacements and each slab's far face, which DFT holds as they are. r²SCAN+rVV10 in our DFT code (PAW, 480 eV, dipole correction) relaxed up to 6 Å on each side of the interface, and the same atoms of each slab alone, for up to three pairs of endings. The values are those of the pair with the highest work of separation less the cost of its two cuts, which is the potential's less what the bare slabs gain in DFT. Band edges are those of the unstrained bulk crystals in HSE06, plus any spin–orbit shift, lined up by the atoms' potentials in each slab's middle, and followed to the interface along any field there. The spin–orbit shifts of BiPO₄ are HSE06's own, on that build. They're how far the whole zone's edges move, against the mean potential, when the coupling is turned on. The spin–orbit shifts of MgWO₄ are from r²SCAN in VASP.", "check_against_measurements": {"summary": "The valence offsets were compared with published measurements on 103 pairs, whatever face was measured, and the conduction offsets on 40, many of them derived from measured gaps. They were 0.91 and 0.93 eV off (root mean square). Half of the valence offsets were within 0.38 eV, but 19 missed by over 1 eV, and the worst by 3.9 eV. Sorted afterwards, those with a face that is said to be made neutral by a partly filled plane, or with a warning of a field, did no better than predicting no change, and those with a gap of over 6 eV were about 1.2 eV off. The work and the dipole are unchecked. About a fifth of the library was added after this comparison: most of its magnets, ordered alloys and semimetals, every crystal of over 24 atoms, and those with Pr, Nd or a noble gas.", "properties": {"valence offset": {"bar": "missed, with a mean error in a change of 0.92 eV, against a bar of 0.35 and 1.76 for predicting no change", "least_change_taken_as_resolved": "0.95 eV"}, "conduction offset": {"bar": "missed, with a mean error in a change of 0.70 eV, against a bar of 0.35 and 1.42 for predicting no change", "least_change_taken_as_resolved": "0.95 eV"}}}, "warnings": ["Nothing tests how far the two crystals would react in time, or whether this interface could be grown. Other faces, endings or oxygen contents can give very different values."], "caution": "Some of these results are doubtful; see the notes after them.", "substrate": {"formula": "MgWO4", "space_group": "P2/c", "lattice_lengths_A": [4.658, 5.651, 4.908], "face": "(11-1)", "cells_in_the_ending": 1, "outer_planes_before_relaxing": "O₂, O at 0.4 Å, MgWO₂ at 1.0 Å, MgW at 1.3 Å", "on_the_relaxed_bare_face": "each element's outermost atom lies at a depth of 0.0 Å for O, 0.8 Å for Mg and 1.0 Å for W", "hse06_gap_eV": 4.81, "r2scan_rvv10_gap_without_spin_orbit_coupling_eV": 3.78, "spin_orbit_coupling_included": true, "bare_ionisation_energy_eV": 8.7, "bare_electron_affinity_eV": 3.89}, "film": {"formula": "BiPO4", "space_group": "P3_121", "lattice_lengths_A": [6.953, 6.953, 6.444], "face": "(10-10)", "cells_in_the_ending": 1, "outer_planes_before_relaxing": "O, BiO at 0.8 Å, PO at 1.3 Å, O at 2.4 Å (the cut goes through a plane of Bi₂PO₂, and leaves it partly filled, with BiPO)", "on_the_relaxed_bare_face": "each element's outermost atom lies at a depth of 0.0 Å for O, 1.1 Å for P and 1.3 Å for Bi", "note": "The lattice lengths are the unstrained crystal's, and the bare levels the strained film's.", "hse06_gap_eV": 4.91, "r2scan_rvv10_gap_without_spin_orbit_coupling_eV": 4.89, "spin_orbit_coupling_included": true, "bare_ionisation_energy_eV": 8.97, "bare_electron_affinity_eV": 4.06}, "fit": "2 cells of BiPO₄(10-10) on 2 of MgWO₄(11-1), with [1-210] along [101], in 88.8 Å² and 276 atoms; the film is strained by +2.6% and −3.4% in the plane and +0.6% along its normal", "values": {"valence_offset_eV": null, "conduction_offset_eV": null, "work_of_separation_J_per_m2": null, "shortest_distance_across_A": 2.01, "interface_dipole_eV": null, "alignment": null}, "standard_errors": {}, "definitions": {"valence_offset_eV": "The film's valence edge less the substrate's.", "conduction_offset_eV": "The film's conduction edge less the substrate's.", "work_of_separation_J_per_m2": "The energy to part the interface into two relaxed slabs, with the film still strained.", "shortest_distance_across_A": "The shortest distance between an atom of the substrate and one of the film.", "interface_dipole_eV": "How far joining raises the film's levels against the substrate's, from where a common vacuum level puts them."}, "search": ["MgWO₄ ends, before relaxing and in one cell of its face, in O₂, O at 0.4 Å, MgWO₂ at 1.0 Å, MgW at 1.3 Å", "BiPO₄ ends, before relaxing and in one cell of its face, in O, BiO at 0.8 Å, PO at 1.3 Å, O at 2.4 Å (the cut goes through a plane of Bi₂PO₂, and leaves it partly filled, with BiPO)", "BiPO₄ is chiral, and the search may have laid it in either hand"], "other_endings": [], "bonding": "shortest distance across 2.01 Å (O–Mg, the film's atom first); contacts within 1.17 times their covalent radii and 0.7 Å of both atoms' shortest: O–Mg 3.4 per nm² at 2.01–2.12 Å, O–W 2.3 per nm² at 2.04–2.05 Å, Bi–O 2.3 per nm² at 2.08–2.10 Å", "structure": {"cell_A": [[6.74, 0.0, 0.0], [-0.354, 13.181, 0.0], [0.0, 0.0, 53.76]], "symbols": "O O O Mg W O O W Mg O O O O O O Mg W O O W Mg O O O O O O Mg W O O W Mg O O O O O O Mg W O O W Mg O O O O O O Mg W O O W Mg O O O O O O Mg W O O W Mg O O O O O O Mg W O O W Mg O O O O O O Mg W O O W Mg O O O O O O Mg W O O W Mg O O O O O O Mg W O O W Mg O O O O O O Mg W O O W Mg O O O O O O Mg W O O W Mg O O O O O O Mg W O O W Mg O O O O O O Mg W O O W Mg O O O O O Bi P O O O O Bi P O O O O O P Bi O O Bi P O O O O O Bi P O O O O O P Bi O O Bi P O O O O O Bi P O O O O P Bi O O O O Bi P O O O O Bi P O O O O O P Bi O O Bi P O O O O O Bi P O O O O O P Bi O O Bi P O O O O O Bi P O O O O P Bi O O", "substrate_atoms": 168, "positions_from_the_learned_potential_A": [[3.49, 5.18, 7.06], [6.05, 5.07, 7.05], [5.25, 0.62, 7.29], [3.32, 0.49, 7.83], [5.01, 4.01, 8.05], [1.34, 1.03, 7.85], [3.66, 2.73, 7.82], [3.06, 6.54, 8.15], [1.69, 3.04, 8.4], [6.36, 3.01, 8.73], [1.8, 5.0, 9.02], [4.56, 5.11, 9.39], [3.58, 0.33, 9.86], [6.27, 0.43, 10.0], [1.85, 2.36, 10.31], [6.57, 2.3, 10.74], [1.45, 5.57, 10.79], [4.55, 2.74, 10.93], [0.09, 4.42, 11.07], [3.21, 1.6, 11.22], [4.82, 4.83, 11.34], [2.78, 4.8, 11.7], [1.84, 0.16, 11.97], [4.55, 0.26, 12.13], [0.07, 2.06, 12.8], [2.77, 2.17, 12.98], [5.02, 4.12, 13.24], [3.01, 4.07, 13.7], [1.42, 0.71, 13.73], [1.01, 4.49, 13.86], [3.25, 6.17, 14.0], [6.38, 3.35, 14.12], [1.24, 6.59, 14.16], [5.97, 6.54, 14.61], [5.03, 1.89, 14.87], [1.0, 2.01, 15.06], [3.26, 3.8, 15.7], [5.96, 3.92, 15.89], [1.47, 5.87, 16.15], [6.21, 5.81, 16.6], [4.61, 2.46, 16.64], [4.2, 6.24, 16.77], [3.25, 1.32, 16.9], [2.84, 5.1, 17.03], [1.24, 1.74, 17.07], [5.97, 1.69, 17.52], [1.49, 3.64, 17.78], [4.19, 3.75, 17.97], [6.45, 5.55, 18.61], [2.42, 5.66, 18.8], [1.47, 1.02, 19.06], [6.21, 0.97, 19.51], [1.06, 4.2, 19.55], [4.2, 1.39, 19.68], [6.44, 3.06, 19.81], [2.84, 0.25, 19.94], [4.43, 3.49, 19.98], [2.43, 3.44, 20.43], [4.68, 5.38, 20.69], [0.64, 5.5, 20.88], [6.48, 0.72, 21.51], [2.43, 0.81, 21.7], [4.69, 2.76, 21.96], [2.69, 2.73, 22.43], [4.25, 5.94, 22.47], [0.68, 3.17, 22.6], [2.89, 4.81, 22.71], [6.07, 2.03, 22.84], [0.89, 5.26, 22.95], [5.62, 5.19, 23.33], [4.69, 0.48, 23.55], [0.63, 0.66, 23.77], [2.96, 2.45, 24.46], [5.62, 2.53, 24.59], [1.05, 4.53, 25.01], [5.75, 4.45, 25.4], [4.21, 1.03, 25.26], [3.77, 4.81, 25.42], [6.09, 6.56, 25.68], [2.35, 3.63, 25.85], [0.81, 0.49, 25.77], [5.57, 0.44, 26.28], [1.24, 2.33, 26.52], [3.82, 2.21, 26.74], [-0.05, 11.77, 7.06], [2.5, 11.66, 7.05], [1.7, 7.21, 7.29], [6.51, 7.08, 7.83], [1.47, 10.6, 8.05], [4.53, 7.62, 7.85], [0.11, 9.32, 7.82], [6.26, 13.13, 8.15], [4.88, 9.63, 8.4], [2.81, 9.6, 8.73], [4.99, 11.59, 9.02], [1.01, 11.7, 9.39], [0.04, 6.92, 9.86], [2.72, 7.02, 10.0], [5.04, 8.95, 10.31], [3.02, 8.89, 10.74], [4.64, 12.16, 10.79], [1.01, 9.34, 10.93], [3.28, 11.02, 11.07], [6.4, 8.19, 11.22], [1.27, 11.42, 11.34], [5.98, 11.39, 11.7], [5.03, 6.75, 11.97], [1.0, 6.86, 12.13], [3.26, 8.65, 12.8], [5.96, 8.76, 12.98], [1.47, 10.71, 13.24], [6.21, 10.66, 13.7], [4.61, 7.3, 13.73], [4.2, 11.08, 13.86], [-0.3, 12.76, 14.0], [2.84, 9.95, 14.12], [4.43, 13.18, 14.16], [2.43, 13.13, 14.61], [1.49, 8.48, 14.87], [4.19, 8.6, 15.06], [6.45, 10.4, 15.7], [2.42, 10.51, 15.89], [4.67, 12.46, 16.15], [2.66, 12.4, 16.6], [1.06, 9.05, 16.64], [0.65, 12.83, 16.77], [6.44, 7.91, 16.9], [6.03, 11.69, 17.03], [4.43, 8.33, 17.07], [2.43, 8.28, 17.52], [4.68, 10.23, 17.78], [0.64, 10.34, 17.97], [2.9, 12.14, 18.61], [5.61, 12.25, 18.8], [4.67, 7.61, 19.06], [2.66, 7.56, 19.51], [4.26, 10.79, 19.55], [0.65, 7.98, 19.68], [2.89, 9.66, 19.81], [6.03, 6.84, 19.94], [0.89, 10.08, 19.98], [5.62, 10.03, 20.43], [1.13, 11.97, 20.69], [3.84, 12.09, 20.88], [2.89, 7.3, 21.53], [5.61, 7.4, 21.69], [1.11, 9.36, 21.96], [5.83, 9.29, 22.39], [0.69, 12.53, 22.45], [3.82, 9.72, 22.6], [6.07, 11.4, 22.72], [2.44, 8.58, 22.87], [4.04, 11.76, 22.89], [2.03, 11.77, 23.35], [1.14, 7.15, 23.62], [3.85, 7.24, 23.78], [6.06, 9.08, 24.39], [2.05, 9.17, 24.64], [4.29, 11.07, 24.94], [2.26, 11.05, 25.45], [0.74, 7.68, 25.46], [0.25, 11.47, 25.6], [2.45, 13.16, 25.57], [5.66, 10.24, 25.74], [4.04, 6.91, 25.79], [2.08, 6.94, 26.28], [4.42, 8.84, 26.66], [0.28, 8.99, 26.69], [4.7, 5.21, 46.71], [2.97, 7.09, 46.16], [3.85, 8.97, 45.68], [4.2, 6.18, 45.71], [5.18, 7.37, 45.27], [3.82, 5.39, 44.42], [1.21, 7.16, 43.41], [2.84, 9.14, 43.79], [2.47, 5.25, 42.75], [2.12, 8.19, 42.77], [3.19, 7.3, 42.05], [1.45, 9.18, 41.81], [4.29, 4.87, 41.43], [1.51, 5.17, 40.5], [5.78, 9.84, 40.45], [4.51, 10.67, 40.17], [4.48, 7.36, 39.9], [0.15, 7.24, 39.79], [3.47, 9.6, 39.79], [1.06, 9.53, 39.62], [1.24, 6.22, 39.4], [2.45, 7.12, 39.11], [4.85, 5.12, 39.06], [0.89, 5.37, 38.16], [4.78, 7.58, 37.7], [6.44, 9.49, 37.46], [5.96, 5.11, 36.75], [5.62, 8.41, 36.73], [6.5, 7.37, 36.0], [4.73, 9.22, 35.76], [0.91, 4.92, 35.34], [4.88, 5.17, 34.44], [2.4, 9.83, 34.39], [1.14, 10.67, 34.12], [1.11, 7.36, 33.85], [3.52, 7.24, 33.73], [0.1, 9.6, 33.74], [4.43, 9.53, 33.57], [4.6, 6.21, 33.34], [5.82, 7.09, 33.03], [1.49, 5.13, 33.0], [4.2, 5.4, 32.1], [1.39, 7.46, 31.6], [2.84, 9.51, 31.67], [2.43, 5.03, 30.81], [2.02, 8.56, 30.72], [2.95, 7.81, 29.74], [1.03, 9.52, 30.07], [4.26, 4.56, 29.59], [5.36, 11.06, 27.59], [4.01, 11.46, 28.21], [4.86, 8.43, 28.66], [2.8, 11.28, 27.35], [4.32, 6.41, 27.81], [4.52, 11.8, 46.71], [3.15, 0.49, 46.16], [4.03, 2.38, 45.68], [4.03, 12.77, 45.71], [5.36, 0.78, 45.27], [3.64, 11.98, 44.42], [1.39, 0.57, 43.41], [3.01, 2.55, 43.79], [2.3, 11.84, 42.75], [2.29, 1.6, 42.77], [3.37, 0.71, 42.05], [1.63, 2.59, 41.81], [4.11, 11.46, 41.43], [1.33, 11.76, 40.5], [5.96, 3.25, 40.45], [4.69, 4.08, 40.17], [4.66, 0.76, 39.9], [0.33, 0.64, 39.79], [3.65, 3.01, 39.79], [1.24, 2.94, 39.62], [1.07, 12.81, 39.4], [2.62, 0.53, 39.11], [4.68, 11.71, 39.06], [0.71, 11.96, 38.16], [4.95, 0.99, 37.7], [6.62, 2.9, 37.46], [5.78, 11.7, 36.75], [5.8, 1.82, 36.73], [6.68, 0.78, 36.0], [4.9, 2.63, 35.76], [0.73, 11.51, 35.34], [4.71, 11.76, 34.44], [2.58, 3.24, 34.39], [1.32, 4.08, 34.12], [1.29, 0.76, 33.85], [3.7, 0.64, 33.73], [0.28, 3.01, 33.74], [4.61, 2.94, 33.57], [4.42, 12.8, 33.33], [6.01, 0.48, 33.01], [1.31, 11.7, 32.97], [4.04, 11.95, 32.1], [1.72, 0.9, 31.6], [3.08, 3.03, 31.58], [2.29, 11.49, 30.82], [2.1, 2.12, 30.73], [2.88, 1.62, 29.5], [0.97, 3.06, 30.37], [3.88, 10.48, 29.44], [5.39, 4.17, 27.44], [4.22, 4.9, 28.09], [4.83, 1.83, 28.54], [2.77, 4.4, 27.67], [4.12, 12.85, 28.87]], "relaxed_positions_A": [[3.49, 5.18, 7.06], [6.05, 5.07, 7.05], [5.25, 0.62, 7.29], [3.32, 0.49, 7.83], [5.01, 4.01, 8.05], [1.34, 1.03, 7.85], [3.66, 2.73, 7.82], [3.06, 6.54, 8.15], [1.69, 3.04, 8.4], [6.36, 3.01, 8.73], [1.8, 5.0, 9.02], [4.56, 5.11, 9.39], [3.58, 0.33, 9.86], [6.27, 0.43, 10.0], [1.85, 2.36, 10.31], [6.57, 2.3, 10.74], [1.45, 5.57, 10.79], [4.55, 2.74, 10.93], [0.09, 4.42, 11.07], [3.21, 1.6, 11.22], [4.82, 4.83, 11.34], [2.78, 4.8, 11.7], [1.84, 0.16, 11.97], [4.55, 0.26, 12.13], [0.07, 2.06, 12.8], [2.77, 2.17, 12.98], [5.02, 4.12, 13.24], [3.01, 4.07, 13.7], [1.42, 0.71, 13.73], [1.01, 4.49, 13.86], [3.25, 6.17, 14.0], [6.38, 3.35, 14.12], [1.24, 6.59, 14.16], [5.97, 6.54, 14.61], [5.03, 1.89, 14.87], [1.0, 2.01, 15.06], [3.26, 3.8, 15.7], [5.96, 3.92, 15.89], [1.47, 5.87, 16.15], [6.21, 5.81, 16.6], [4.61, 2.46, 16.64], [4.2, 6.24, 16.77], [3.25, 1.32, 16.9], [2.84, 5.1, 17.03], [1.24, 1.74, 17.07], [5.97, 1.69, 17.52], [1.49, 3.64, 17.78], [4.19, 3.75, 17.97], [6.45, 5.55, 18.61], [2.42, 5.66, 18.8], [1.47, 1.02, 19.06], [6.21, 0.97, 19.51], [1.06, 4.2, 19.55], [4.2, 1.39, 19.68], [6.44, 3.06, 19.81], [2.84, 0.25, 19.94], [4.43, 3.49, 19.98], [2.43, 3.44, 20.43], [4.68, 5.38, 20.69], [0.64, 5.5, 20.88], [6.48, 0.72, 21.51], [2.43, 0.81, 21.71], [4.69, 2.75, 21.98], [2.69, 2.73, 22.42], [4.26, 5.94, 22.47], [0.68, 3.16, 22.6], [2.89, 4.81, 22.72], [6.08, 2.02, 22.84], [0.89, 5.26, 22.93], [5.62, 5.18, 23.33], [4.69, 0.47, 23.55], [0.64, 0.66, 23.77], [2.96, 2.45, 24.46], [5.63, 2.52, 24.6], [1.06, 4.51, 25.01], [5.76, 4.44, 25.39], [4.22, 1.03, 25.26], [3.78, 4.8, 25.44], [6.09, 6.55, 25.67], [2.36, 3.62, 25.86], [0.81, 0.5, 25.76], [5.58, 0.44, 26.31], [1.25, 2.33, 26.54], [3.83, 2.22, 26.74], [-0.05, 11.77, 7.06], [2.5, 11.66, 7.05], [1.7, 7.21, 7.29], [6.51, 7.08, 7.83], [1.47, 10.6, 8.05], [4.53, 7.62, 7.85], [0.11, 9.32, 7.82], [6.26, 13.13, 8.15], [4.88, 9.63, 8.4], [2.81, 9.6, 8.73], [4.99, 11.59, 9.02], [1.01, 11.7, 9.39], [0.04, 6.92, 9.86], [2.72, 7.02, 10.0], [5.04, 8.95, 10.31], [3.02, 8.89, 10.74], [4.64, 12.16, 10.79], [1.01, 9.34, 10.93], [3.28, 11.02, 11.07], [6.4, 8.19, 11.22], [1.27, 11.42, 11.34], [5.98, 11.39, 11.7], [5.03, 6.75, 11.97], [1.0, 6.86, 12.13], [3.26, 8.65, 12.8], [5.96, 8.76, 12.98], [1.47, 10.71, 13.24], [6.21, 10.66, 13.7], [4.61, 7.3, 13.73], [4.2, 11.08, 13.86], [-0.3, 12.76, 14.0], [2.84, 9.95, 14.12], [4.43, 13.18, 14.16], [2.43, 13.13, 14.61], [1.49, 8.48, 14.87], [4.19, 8.6, 15.06], [6.45, 10.4, 15.7], [2.42, 10.51, 15.89], [4.67, 12.46, 16.15], [2.66, 12.4, 16.6], [1.06, 9.05, 16.64], [0.65, 12.83, 16.77], [6.44, 7.91, 16.9], [6.03, 11.69, 17.03], [4.43, 8.33, 17.07], [2.43, 8.28, 17.52], [4.68, 10.23, 17.78], [0.64, 10.34, 17.97], [2.9, 12.14, 18.61], [5.61, 12.25, 18.8], [4.67, 7.61, 19.06], [2.66, 7.56, 19.51], [4.26, 10.79, 19.55], [0.65, 7.98, 19.68], [2.89, 9.66, 19.81], [6.03, 6.84, 19.94], [0.89, 10.08, 19.98], [5.62, 10.03, 20.43], [1.13, 11.97, 20.69], [3.84, 12.09, 20.88], [2.89, 7.3, 21.54], [5.61, 7.4, 21.7], [1.12, 9.36, 21.98], [5.83, 9.29, 22.38], [0.7, 12.52, 22.45], [3.83, 9.71, 22.61], [6.07, 11.41, 22.72], [2.45, 8.57, 22.88], [4.05, 11.75, 22.88], [2.04, 11.76, 23.35], [1.14, 7.14, 23.63], [3.85, 7.24, 23.78], [6.08, 9.08, 24.38], [2.05, 9.16, 24.65], [4.3, 11.07, 24.96], [2.28, 11.05, 25.45], [0.74, 7.67, 25.45], [0.26, 11.47, 25.6], [2.46, 13.17, 25.58], [5.68, 10.23, 25.73], [4.02, 6.9, 25.77], [2.06, 6.92, 26.29], [4.4, 8.83, 26.63], [0.26, 8.97, 26.71], [4.7, 5.22, 46.7], [2.97, 7.1, 46.15], [3.86, 8.98, 45.66], [4.21, 6.19, 45.69], [5.19, 7.38, 45.26], [3.82, 5.4, 44.4], [1.21, 7.17, 43.39], [2.84, 9.15, 43.78], [2.47, 5.26, 42.74], [2.12, 8.2, 42.75], [3.19, 7.31, 42.03], [1.45, 9.19, 41.79], [4.29, 4.88, 41.41], [1.51, 5.18, 40.48], [5.79, 9.85, 40.43], [4.51, 10.68, 40.16], [4.49, 7.36, 39.89], [0.15, 7.24, 39.77], [3.47, 9.61, 39.78], [1.07, 9.54, 39.61], [1.24, 6.23, 39.38], [2.45, 7.13, 39.1], [4.85, 5.13, 39.04], [0.89, 5.38, 38.15], [4.78, 7.59, 37.69], [6.45, 9.5, 37.45], [5.96, 5.12, 36.74], [5.62, 8.42, 36.71], [6.5, 7.38, 35.99], [4.73, 9.23, 35.74], [0.91, 4.93, 35.32], [4.89, 5.18, 34.42], [2.4, 9.84, 34.37], [1.14, 10.68, 34.1], [1.11, 7.36, 33.83], [3.52, 7.24, 33.71], [0.1, 9.61, 33.72], [4.44, 9.54, 33.55], [4.6, 6.22, 33.32], [5.83, 7.1, 33.02], [1.49, 5.14, 32.99], [4.2, 5.41, 32.09], [1.4, 7.47, 31.61], [2.85, 9.53, 31.67], [2.45, 5.03, 30.76], [2.04, 8.55, 30.72], [2.99, 7.79, 29.77], [1.06, 9.51, 30.06], [4.29, 4.61, 29.6], [5.39, 11.01, 27.61], [4.05, 11.45, 28.22], [4.88, 8.41, 28.61], [2.83, 11.29, 27.37], [4.33, 6.4, 27.79], [4.53, 11.81, 46.7], [3.15, 0.5, 46.15], [4.03, 2.39, 45.66], [4.03, 12.78, 45.69], [5.36, 0.79, 45.26], [3.65, 11.99, 44.4], [1.39, 0.58, 43.39], [3.01, 2.56, 43.78], [2.3, 11.85, 42.74], [2.29, 1.61, 42.75], [3.37, 0.72, 42.03], [1.63, 2.6, 41.79], [4.11, 11.47, 41.41], [1.33, 11.77, 40.48], [5.96, 3.26, 40.43], [4.69, 4.09, 40.16], [4.66, 0.77, 39.89], [0.33, 0.65, 39.77], [3.65, 3.02, 39.78], [1.24, 2.95, 39.61], [1.07, 12.82, 39.38], [2.62, 0.54, 39.1], [4.68, 11.72, 39.04], [0.72, 11.97, 38.15], [4.96, 1.0, 37.69], [6.62, 2.91, 37.45], [5.78, 11.71, 36.74], [5.8, 1.83, 36.71], [6.68, 0.79, 35.99], [4.91, 2.64, 35.74], [0.74, 11.52, 35.32], [4.71, 11.77, 34.42], [2.58, 3.25, 34.37], [1.32, 4.09, 34.1], [1.29, 0.77, 33.83], [3.7, 0.65, 33.71], [0.28, 3.02, 33.72], [4.61, 2.95, 33.55], [4.42, 12.81, 33.31], [6.01, 0.49, 32.99], [1.32, 11.71, 32.96], [4.05, 11.96, 32.08], [1.71, 0.92, 31.6], [3.09, 3.04, 31.58], [2.31, 11.48, 30.77], [2.15, 2.12, 30.72], [2.95, 1.57, 29.53], [1.03, 3.06, 30.3], [3.9, 10.48, 29.46], [5.41, 4.16, 27.46], [4.23, 4.9, 28.09], [4.89, 1.8, 28.5], [2.79, 4.39, 27.7], [4.18, 12.83, 28.88]], "largest_force_eV_per_A": 0.118}, "notes_on_the_results": {"warnings": ["BiPO₄'s bare levels, and so the dipole, are those of its partly filled plane, and may be far from a real surface's. So may the line-up, where the crystals hardly bond.", "The joined cell has rearranged, moving an atom of O in BiPO₄ by 2.3 Å, and another search could end elsewhere.", "Alone, the slab of BiPO₄ has rearranged, moving an atom of O by 2.7 Å. Its bare levels are that slab's, and the work is measured against it.", "The comparison with measurements had no search of the whole zone, and took every spin–orbit shift from r²SCAN, so it doesn't test how the edges of BiPO₄ are found here."], "why_null": "Values of valence_offset_eV, conduction_offset_eV, work_of_separation_J_per_m2, interface_dipole_eV and alignment that aren't known to be sound are left out."}, "run_times": ["structure search with the learned potential PET-MAD and D3 (276 atoms): 1,247 s on 16 vCPUs (AMD EPYC).", "r²SCAN+rVV10 potentials and edges of a bulk crystal in our DFT code, 2 runs (12 to 18 atoms): 5 to 7 s each on 16 vCPUs (AMD EPYC).", "HSE06 band edges of a bulk crystal in our DFT code, 2 runs (12 to 18 atoms): 13 to 23 s each on 16 vCPUs (AMD EPYC).", "r²SCAN+rVV10 relaxation of a slab in our DFT code, 3 runs (108 to 276 atoms): 162 to 2,937 s each on 16 vCPUs (Intel Xeon).", "r²SCAN+rVV10 single point of a slab in our DFT code, 3 runs (108 to 276 atoms): 66 to 1,111 s each on 16 vCPUs (Intel Xeon).", "HSE06 band edges of MgWO₄, at listed points and over the zone, in our DFT code (12 atoms): 15 s on 16 vCPUs (Intel Xeon).", "HSE06 band edges of BiPO₄, at listed points and over the zone, in our DFT code (18 atoms): 28 s on 16 vCPUs (AMD EPYC).", "HSE06 band edges of BiPO₄ over the zone, without and with spin–orbit coupling, each started from r²SCAN, in our DFT code (18 atoms): 442 s on 16 vCPUs (Intel Xeon)."]}